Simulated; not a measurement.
{"formula": "Rb4PbP2S8", "space_group": "Ibam", "property": "orbital make-up of the electronic states", "method": {"name": "r²SCAN+rVV10, with Löwdin's projections of the states", "program": "our DFT code", "known_error": "In our tests on 61 crystals, our DFT code and VASP agreed within 0.05 eV on a centre and 1 point on a share nine times in ten, but another choice of orbitals often changes a share by 10 to 60% of itself, and typically moves a centre by 0.1 eV, or by 0.3 for an early metal's d and 0.7 for a metal's p."}, "notes": ["Our DFT code projects the states on free atoms' orbitals, made orthogonal by Löwdin's method, and our own script averages over energy, so counts and shares are approximate.", "A shell's centre is the mean energy of the middle 80% of its filled states, over all its element's atoms, and its marks are the means around their 10% and 90% points. Its count includes its share of the bonds, so a formally empty shell has one too.", "Energies are from the valence-band top, and states are counted down to −17 eV. A shell may have gaps between its marks, so its centre is a mean and needn't be a level. Weight in a distant band can pull a mark far out, and the centre too.", "The shares of the highest filled and the lowest empty state are means over any states that are degenerate with them. Those within 0.3 eV can differ, since a flatter band nearby can outweigh that state.", "The rest of the states lies in shells that aren't named, such as most elements' outer s, or in no orbital, as between the atoms. Most metals' empty p shells aren't projected on, so their neighbours' counts and shares take in part of that weight.", "These states are calculated without spin–orbit coupling, which would split Pb 6p and Rb 4p.", "The remaining notes are on the crystal's structure and ground state.", "The gap in r²SCAN+rVV10 is typically 20 to 30% too narrow, by our tests.", "With spin–orbit coupling a gap in r²SCAN+rVV10 is usually too narrow, so it needn't be nearer the real one than the gap without."], "structure": {"cell": {"a": 8.996, "b": 18.175, "c": 9.949}, "sites": [["Rb", "8g", 0, 0.2412, 0.25], ["Rb", "8j", 0.1242, 0.4155, 0], ["Pb", "4a", 0, 0, 0.25], ["P", "8j", 0.2036, 0.1275, 0], ["S", "8j", 0.0213, 0.8943, 0], ["S", "8j", 0.2488, 0.237, 0], ["S", "16k", 0.2083, 0.4204, 0.3319]], "relaxed_in": "r²SCAN+rVV10", "starting_structure": "a guess, made by putting other elements into another crystal's structure, and relaxing or resizing it with learned potentials"}, "values": {"filled_shells": {"Rb 4p": {"electrons_per_atom": 6.0, "centre_eV": -10.17, "lower_mark_eV": -10.5, "upper_mark_eV": -9.9}, "Pb 6s": {"electrons_per_atom": 2.0, "centre_eV": -6.62, "lower_mark_eV": -8.3, "upper_mark_eV": -1.2}, "Pb 6p": {"electrons_per_atom": 1.4, "centre_eV": null, "lower_mark_eV": null, "upper_mark_eV": -1.3}, "P 3p": {"electrons_per_atom": 2.8, "centre_eV": null, "lower_mark_eV": null, "upper_mark_eV": -4.2}, "S 3p": {"electrons_per_atom": 4.8, "centre_eV": -1.84, "lower_mark_eV": -5.4, "upper_mark_eV": -0.3}}, "shares_within_0.3_eV_of_the_valence_band_top_percent": {"S 3p": 97, "the rest": 3}, "shares_within_0.3_eV_of_the_conduction_band_bottom_percent": {"Pb 6p": 48, "S 3p": 22, "P 3p": 5, "the rest": 25}, "shares_of_the_highest_filled_state_percent": {"S 3p": 98, "the rest": 2}, "shares_of_the_lowest_empty_state_percent": {"Pb 6p": 52, "S 3p": 18, "P 3p": 4, "the rest": 26}}, "ground_state": {"method": "r²SCAN+rVV10", "program": "our DFT code", "energy_above_hull_meV_per_atom": 0, "magnetic_order": "none"}, "notes_on_the_results": {"notes": ["Part of Pb 6p lies far down, among the s bands, which pull its lower mark down to −11.4 eV, and can pull its centre too, which comes out at −3.31 eV, so neither is given as a value.", "Part of P 3p lies far down, among the s bands, which pull its lower mark down to −12.5 eV, and can pull its centre too, which comes out at −7.38 eV, so neither is given as a value.", "The highest energy at which Rb 4p holds most of the states is −9.86 eV, and the next band begins 1.40 eV above that."]}, "run_times": {"this_property": ["Our DFT code, r²SCAN+rVV10 single point with density of states (30 atoms, 3×3×3 k-mesh, 7×7×7 k-mesh for the density of states): 95 s on 16 vCPUs (Intel Xeon)."]}}